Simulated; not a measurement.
{"formula": "LuThPt2", "space_group": "Amm2", "property": "plasma frequency and Fermi velocity", "method": {"name": "r²SCAN", "program": "The DFT code and BoltzTraP2 26.3.1", "known_error": "In our tests on 28 metals, its plasma frequencies missed the measured ones by 13% in the median and were mostly too high, most of all in the magnets Fe and FeSn, at 1.7 and 2.6 times the measured."}, "notes": ["BoltzTraP2 interpolated the bands from 369 irreducible k-points. The sums over the Fermi surface are at 300 K, without spin–orbit coupling. The plasma frequency is Drude's, unscreened. All electrons are taken to have one mean free path λ, which isn't calculated. Correlations that make electrons heavier are left out."], "caution": "The crystal's structure or ground state is in some doubt; see the notes after the results.", "structure": {"cell": {"a": 4.455, "b": 3.814, "c": 10.677}, "sites": [["Lu", "2a", 0, 0, 0], ["Th", "2b", 0.5, 0, 0.2758], ["Pt", "2a", 0, 0, 0.7293], ["Pt", "2b", 0.5, 0, 0.5462]], "relaxed_in": "r²SCAN", "starting_structure": "a guess, made by putting other elements into another crystal's structure, and relaxing or resizing it with learned potentials"}, "values": {"plasma_frequency_eV": 4.39, "rms_fermi_velocity_1e5_m_per_s": 4.9, "resistivity_times_mean_free_path_1e-16_ohm_m2": 13.6, "lowest_plasma_frequency_eV": 3.51, "highest_plasma_frequency_eV": 5.03, "resistivity_times_mean_free_path_along_best_axis_1e-16_ohm_m2": 10.6, "resistivity_times_mean_free_path_along_worst_axis_1e-16_ohm_m2": 20.5}, "ground_state": {"method": "r²SCAN", "program": "dft", "energy_above_hull_meV_per_atom": 10, "magnetic_order": "none"}, "notes_on_the_results": {"notes": ["The plasma frequency is 5.03 eV along a, 4.49 along b and 3.51 along c, with a root mean square of 4.39. On their own k-mesh, these sums have 0.70 states per eV and atom at the Fermi level.", "The resistivity times λ is 10.6 × 10⁻¹⁶ Ω m² along a, 12.8 along b and 20.5 along c, with a harmonic mean of 13.6.", "The remaining notes are on the crystal's structure and ground state.", "The crystal lies 10 meV per atom above another structure of this formula, one from our own calculations in space group Pnma."]}, "run_times": {"this_property": ["r²SCAN single point with band energies, 3 runs (4 atoms, 480 k-points): from 12 s (bands at 150 k-points) to 21 s (bands at 320 k-points) on 4 vCPUs (AMD EPYC), summing to 49 s.", "BoltzTraP2, band interpolation and Boltzmann transport, 2 runs (4 atoms, 4 bands): 6 s (369 irreducible k-points) and 7 s (150 irreducible k-points) on 4 vCPUs (AMD EPYC).", "Together these used 4.1 vCPU-minutes."]}}